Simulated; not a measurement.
{"series": "Selective deposition: MoO₂Cl₂ [dichlorodioxomolybdenum] on a layer of SiMe₂(NMe₂)₂ [bis(dimethylamino)dimethylsilane] on each surface", "what_changes": "the surface", "about": "These values are gathered from the members' own records, and the series may have further members that aren't given here. A pair of members is compared in the methods that have both. The methods disagree on it if two put it in opposite orders, each by more than any stated margin, and it's otherwise too close to tell if one is within that margin. Signs are counted likewise. A percentage is null where the mean size is within the margin. Agreement between methods doesn't show that they're right.", "quantities": [{"quantity": "the whole precursor's adsorption energy on the full layer, in eV", "methods_and_checks": ["Plane-wave PAW DFT on slabs in the DFT code. Learned potentials proposed the structures, r²SCAN+rVV10 converged them, and any other method is a single point on those. Energies have no zero-point terms. Each member has the fastest of its searched reactions, by transition-state theory at 250 °C and 10 Pa, so the sort can change along the series. A product can fall back until its by-product leaves, or until a further step uses it up, which is assumed to take a second. An H atom that splits off an arriving molecule on a metal is assumed not to return. The layer is one packing in a small periodic cell, on an ideal slab, and a missing molecule repeats in every cell. A real layer has a range of gaps, and boundaries and dirt, and can spread aside to make room. A co-reactant can also change it, as by hydrolysing a silane's remaining ligands. So these numbers don't say whether a real film grows. No barrier in a layer has been checked against a measurement. Forty cases on layers were searched again, from another seed and with twice the effort. In r²SCAN+rVV10, 76 bound states moved by 0.06 eV on average (5% of the binding), and three were lower by 0.2 to 0.9 eV. 126 reactions' tops moved by 0.15 eV (13% of their mean distance from the gas's level): 12 were lower by 0.2 to 1.3 eV, and 14 higher by 0.2 to 1.0. So the fastest rate at 250 °C moved over a hundredfold on 17 of 75 faces. Both searches share their potentials and their rules for sites, and can miss the same path. These are calculated steps on ideal slabs, and no forecast of whether or where a film grows, even where the methods agree. A rule that we built on such steps called 22 of 50 published cases of selective deposition rightly (44%), where always saying “no selectivity” gets 25."], "members": [{"member": "amorphous Al₂O₃ with 7.2 OH per nm²", "r²SCAN+rVV10": -1.5, "rev-vdW-DF2": -1.2, "optB88-vdW": -1.45, "HSE06-D3(BJ)": -1.65}, {"member": "amorphous HfO₂ with 6.7 OH per nm²", "r²SCAN+rVV10": -1.68, "rev-vdW-DF2": -1.36, "optB88-vdW": -1.65, "HSE06-D3(BJ)": -1.73}, {"member": "amorphous MoO₃ with 4.1 OH per nm² (a model of molybdenum's native oxide)", "r²SCAN+rVV10": -0.77, "rev-vdW-DF2": -0.61, "optB88-vdW": -0.75, "HSE06-D3(BJ)": -0.76}, {"member": "amorphous SiO₂ with 4.1 OH per nm²", "r²SCAN+rVV10": -0.91, "rev-vdW-DF2": -0.75, "optB88-vdW": -0.88, "HSE06-D3(BJ)": -0.84}, {"member": "amorphous Ta₂O₅ with 4.7 OH per nm²", "r²SCAN+rVV10": -0.93, "rev-vdW-DF2": -0.72, "optB88-vdW": -0.92, "HSE06-D3(BJ)": -0.92}, {"member": "amorphous TiO₂ with 4.1 OH per nm²", "r²SCAN+rVV10": -1.2, "rev-vdW-DF2": -0.89, "optB88-vdW": -1.18, "HSE06-D3(BJ)": -1.27}, {"member": "amorphous WO₃ with 4.1 OH per nm² (a model of tungsten's native oxide)", "r²SCAN+rVV10": -0.88, "rev-vdW-DF2": -0.72, "optB88-vdW": -0.93, "HSE06-D3(BJ)": -0.91, "ωB97M-V": -0.92}, {"member": "bare C54-TiSi₂(001)", "r²SCAN+rVV10": -4.98, "rev-vdW-DF2": -4.49, "optB88-vdW": -4.63}, {"member": "bare Co(0001)", "note": "No sound bound state of the whole precursor was found, but a pose reacted as DFT relaxed it."}, {"member": "bare Mo(110)", "note": "It's held by a transfer of charge, with no bond, and so this depends on its coverage.", "r²SCAN+rVV10": -1.45, "rev-vdW-DF2": -1.16, "optB88-vdW": -1.39}, {"member": "bare Pt(111)", "r²SCAN+rVV10": -1.69, "rev-vdW-DF2": -1.28, "optB88-vdW": -1.38}, {"member": "bare Ru(0001)", "note": "It binds more strongly beyond a barrier to its entry. It's held by a transfer of charge, with no bond, and so this depends on its coverage.", "r²SCAN+rVV10": -1.11, "rev-vdW-DF2": -0.83, "optB88-vdW": -1.05}, {"member": "bare TiN(100)", "r²SCAN+rVV10": -4.08, "rev-vdW-DF2": -3.39, "optB88-vdW": -3.66}, {"member": "bare W(110)", "r²SCAN+rVV10": -3.56, "rev-vdW-DF2": -2.92, "optB88-vdW": -2.95}, {"member": "bare cubic TaN(100), distorted", "note": "Our TaN(100) has only three planes, which may be too few. ", "r²SCAN+rVV10": -5.42, "rev-vdW-DF2": -4.51, "optB88-vdW": -4.81}, {"member": "hydroxylated monoclinic ZrO₂(-111), with 4.5 bridging OH per nm²", "r²SCAN+rVV10": -0.35, "rev-vdW-DF2": -0.29, "optB88-vdW": -0.43, "HSE06-D3(BJ)": -0.46}, {"member": "methylated amorphous SiO₂ (a model of SiOCH), with 2.8 Si–CH₃ and 1.4 OH per nm²", "r²SCAN+rVV10": -0.5, "rev-vdW-DF2": -0.43, "optB88-vdW": -0.64, "HSE06-D3(BJ)": -0.68}, {"member": "wurtzite CoO(0001) with 5.7 bridging OH per nm² (a model of cobalt's native oxide)", "note": "On the cobalt oxide, rev-vdW-DF2 and optB88-vdW nearly close the slab's gap (to 0.1 and 0.2 eV, against 0.9 in r²SCAN+rVV10 and 2.6 in HSE06-D3(BJ)), so their values there deserve less trust. For two layers' loss by heat they put the products 0.4 to 1.1 eV (18 to 36%) below r²SCAN+rVV10's, where HSE06-D3(BJ) put them 0.3 eV above.", "r²SCAN+rVV10": -0.62, "rev-vdW-DF2": -0.59, "optB88-vdW": -0.73, "HSE06-D3(BJ)": -0.29}, {"member": "β-Si₃N₄(0001) with 6.0 OH and 6.0 NH per nm²", "r²SCAN+rVV10": -0.66, "rev-vdW-DF2": -0.54, "optB88-vdW": -0.67, "HSE06-D3(BJ)": -0.67}], "agreement": {"margin": 0.1, "all methods": {"on_each_member's_sign": {"agree": 18, "disagree": 0}, "on_each_pair's_order": {"agree": 134, "disagree": 2, "too_close_to_tell": 17}}, "rev-vdW-DF2 against r²SCAN+rVV10": {"on_each_member's_sign": {"agree": 18, "disagree": 0}, "on_each_pair's_order": {"agree": 141, "disagree": 0, "too_close_to_tell": 12}, "mean_difference": 0.312, "mean_absolute_difference_as_percent_of_the_mean_size": 17.4, "mean_absolute_difference_in_changes_between_members_as_percent_of_their_mean_size": 16.2}, "optB88-vdW against r²SCAN+rVV10": {"on_each_member's_sign": {"agree": 18, "disagree": 0}, "on_each_pair's_order": {"agree": 140, "disagree": 0, "too_close_to_tell": 13}, "mean_difference": 0.122, "mean_absolute_difference_as_percent_of_the_mean_size": 9.2, "mean_absolute_difference_in_changes_between_members_as_percent_of_their_mean_size": 15.3}, "HSE06-D3(BJ) against r²SCAN+rVV10": {"on_each_member's_sign": {"agree": 11, "disagree": 0}, "on_each_pair's_order": {"agree": 44, "disagree": 2, "too_close_to_tell": 9}, "mean_difference": -0.0164, "mean_absolute_difference_as_percent_of_the_mean_size": 10.2, "mean_absolute_difference_in_changes_between_members_as_percent_of_their_mean_size": 30.5}}}, {"quantity": "the energy of the fastest reaction's top on the full layer, from the reactants, in eV"}, {"quantity": "the whole precursor's adsorption energy on the layer with one molecule missing, in eV", "methods_and_checks": ["Plane-wave PAW DFT on slabs in the DFT code. Learned potentials proposed the structures, r²SCAN+rVV10 converged them, and any other method is a single point on those. Energies have no zero-point terms. Each member has the fastest of its searched reactions, by transition-state theory at 250 °C and 10 Pa, so the sort can change along the series. A product can fall back until its by-product leaves, or until a further step uses it up, which is assumed to take a second. An H atom that splits off an arriving molecule on a metal is assumed not to return. The layer is one packing in a small periodic cell, on an ideal slab, and a missing molecule repeats in every cell. A real layer has a range of gaps, and boundaries and dirt, and can spread aside to make room. A co-reactant can also change it, as by hydrolysing a silane's remaining ligands. So these numbers don't say whether a real film grows. No barrier in a layer has been checked against a measurement. Forty cases on layers were searched again, from another seed and with twice the effort. In r²SCAN+rVV10, 76 bound states moved by 0.06 eV on average (5% of the binding), and three were lower by 0.2 to 0.9 eV. 126 reactions' tops moved by 0.15 eV (13% of their mean distance from the gas's level): 12 were lower by 0.2 to 1.3 eV, and 14 higher by 0.2 to 1.0. So the fastest rate at 250 °C moved over a hundredfold on 17 of 75 faces. Both searches share their potentials and their rules for sites, and can miss the same path. These are calculated steps on ideal slabs, and no forecast of whether or where a film grows, even where the methods agree. A rule that we built on such steps called 22 of 50 published cases of selective deposition rightly (44%), where always saying “no selectivity” gets 25."], "members": [{"member": "amorphous Al₂O₃ with 7.2 OH per nm²", "r²SCAN+rVV10": -1.45, "rev-vdW-DF2": -1.23, "optB88-vdW": -1.39, "HSE06-D3(BJ)": -1.54, "ωB97M-V": -1.4}, {"member": "amorphous HfO₂ with 6.7 OH per nm²", "r²SCAN+rVV10": -1.54, "rev-vdW-DF2": -1.25, "optB88-vdW": -1.5, "HSE06-D3(BJ)": -1.58}, {"member": "amorphous MoO₃ with 4.1 OH per nm² (a model of molybdenum's native oxide)", "r²SCAN+rVV10": -0.76, "rev-vdW-DF2": -0.57, "optB88-vdW": -0.84, "HSE06-D3(BJ)": -0.83}, {"member": "amorphous SiO₂ with 4.1 OH per nm²", "note": "The full layer's own pose binds less well without the missing molecule.", "r²SCAN+rVV10": -0.7, "rev-vdW-DF2": -0.56, "optB88-vdW": -0.7, "HSE06-D3(BJ)": -0.7}, {"member": "amorphous Ta₂O₅ with 4.7 OH per nm²", "r²SCAN+rVV10": -0.46, "rev-vdW-DF2": -0.4, "optB88-vdW": -0.58, "HSE06-D3(BJ)": -0.57}, {"member": "amorphous TiO₂ with 4.1 OH per nm²", "r²SCAN+rVV10": -1.07, "rev-vdW-DF2": -0.83, "optB88-vdW": -1.04, "HSE06-D3(BJ)": -1.2}, {"member": "amorphous WO₃ with 4.1 OH per nm² (a model of tungsten's native oxide)", "r²SCAN+rVV10": -1.43, "rev-vdW-DF2": -1.14, "optB88-vdW": -1.36, "HSE06-D3(BJ)": -1.45, "ωB97M-V": -1.21}, {"member": "bare C54-TiSi₂(001)", "r²SCAN+rVV10": -5.18, "rev-vdW-DF2": -4.73, "optB88-vdW": -4.86}, {"member": "bare Mo(110)", "note": "No sound bound state of the whole precursor was found, but a pose reacted as DFT relaxed it."}, {"member": "bare Pt(111)", "r²SCAN+rVV10": -1.61, "rev-vdW-DF2": -1.09, "optB88-vdW": -1.1}, {"member": "bare Ru(0001)", "r²SCAN+rVV10": -3.65, "rev-vdW-DF2": -3.08, "optB88-vdW": -3.11}, {"member": "bare TiN(100)", "r²SCAN+rVV10": -5.17, "rev-vdW-DF2": -4.42, "optB88-vdW": -4.66}, {"member": "bare W(110)", "r²SCAN+rVV10": -4.54, "rev-vdW-DF2": -4.0, "optB88-vdW": -4.01}, {"member": "bare cubic TaN(100), distorted", "note": "Our TaN(100) has only three planes, which may be too few. ", "r²SCAN+rVV10": -6.79, "rev-vdW-DF2": -5.96, "optB88-vdW": -6.18}, {"member": "hydroxylated monoclinic ZrO₂(-111), with 4.5 bridging OH per nm²", "r²SCAN+rVV10": -2.82, "rev-vdW-DF2": -2.34, "optB88-vdW": -2.58, "HSE06-D3(BJ)": -3.01}, {"member": "wurtzite CoO(0001) with 5.7 bridging OH per nm² (a model of cobalt's native oxide)", "note": "No sound bound state of the whole precursor was found. On the cobalt oxide, rev-vdW-DF2 and optB88-vdW nearly close the slab's gap (to 0.1 and 0.2 eV, against 0.9 in r²SCAN+rVV10 and 2.6 in HSE06-D3(BJ)), so their values there deserve less trust. For two layers' loss by heat they put the products 0.4 to 1.1 eV (18 to 36%) below r²SCAN+rVV10's, where HSE06-D3(BJ) put them 0.3 eV above."}, {"member": "β-Si₃N₄(0001) with 6.0 OH and 6.0 NH per nm²", "r²SCAN+rVV10": -0.93, "rev-vdW-DF2": -0.75, "optB88-vdW": -0.98, "HSE06-D3(BJ)": -1.04}], "agreement": {"margin": 0.1, "all methods": {"on_each_member's_sign": {"agree": 15, "disagree": 0}, "on_each_pair's_order": {"agree": 96, "disagree": 2, "too_close_to_tell": 7}}, "rev-vdW-DF2 against r²SCAN+rVV10": {"on_each_member's_sign": {"agree": 15, "disagree": 0}, "on_each_pair's_order": {"agree": 97, "disagree": 1, "too_close_to_tell": 7}, "mean_difference": 0.383, "mean_absolute_difference_as_percent_of_the_mean_size": 15.1, "mean_absolute_difference_in_changes_between_members_as_percent_of_their_mean_size": 11.8}, "optB88-vdW against r²SCAN+rVV10": {"on_each_member's_sign": {"agree": 15, "disagree": 0}, "on_each_pair's_order": {"agree": 96, "disagree": 2, "too_close_to_tell": 7}, "mean_difference": 0.214, "mean_absolute_difference_as_percent_of_the_mean_size": 9.7, "mean_absolute_difference_in_changes_between_members_as_percent_of_their_mean_size": 13.5}, "HSE06-D3(BJ) against r²SCAN+rVV10": {"on_each_member's_sign": {"agree": 9, "disagree": 0}, "on_each_pair's_order": {"agree": 33, "disagree": 0, "too_close_to_tell": 3}, "mean_difference": -0.0844, "mean_absolute_difference_as_percent_of_the_mean_size": 6.8, "mean_absolute_difference_in_changes_between_members_as_percent_of_their_mean_size": 9.2}, "ωB97M-V against r²SCAN+rVV10": {"on_each_member's_sign": {"agree": 2, "disagree": 0}, "on_each_pair's_order": {"agree": 0, "disagree": 0, "too_close_to_tell": 1}, "mean_difference": 0.135, "mean_absolute_difference_as_percent_of_the_mean_size": 9.4, "mean_absolute_difference_in_changes_between_members_as_percent_of_their_mean_size": null}}}, {"quantity": "the energy of the fastest reaction's top on the layer with one molecule missing, from the reactants, in eV"}]}